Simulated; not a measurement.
{"series": "Thermal ALD from Mo(PhEt)2 and H2O", "what_changes": "the film or its face", "about": "These values are gathered from the members' own records, and the series may have further members that aren't given here. A pair of members is compared in the methods that have both. The methods disagree on it if two put it in opposite orders, each by more than any stated margin, and it's otherwise too close to tell if one is within that margin. Signs are counted likewise. A percentage is null where the mean size is within the margin. Agreement between methods doesn't show that they're right.", "quantities": [{"quantity": "the lowest temperature at which the film grows, limited or not, in K", "methods_and_checks": ["Our own mean-field simulations of thermal ALD on one face of the film, every 25 °C from 50 to 650 °C, with rate constants from plane-wave DFT: rev-vdW-DF2's structures and vibrations, and each functional's single points. The model has only the film's own surface and buries free carbon only where a quantity says so, so it can miss the decomposition that ends a real window. It assumes that by-products never return, so that an uphill cycle can run, that a dose of Si or B limits itself, and that just one layer of a compound film can react in a cycle, and mixes freely. It also assumes that H and a co-reactant's own species don't crowd the precursor's, though in DFT's layers they do. Many windows rest on that, so a note gives rev-vdW-DF2's value with shared crowding where it differs. Each cycle has its own list of steps, whose choice can change a carbon-bearing precursor's growth hundreds of times, and decide whether there is any. A full layer can jam, since a step's products need their whole size in it, which can give a false lack of growth. Growth can be very sensitive to those sizes: making one residue 7% smaller cut one cycle's a hundredfold, and giving fragments that differ only in H their own sizes, in place of one, moved some onsets by over 200 K, in several functionals alike. Growth counts as the film's where it's near its composition, the precursor doesn't go on depositing with its residues, and no one foreign solid stays favoured, with over one atom a nm² of its foreign elements on the face, through all the doses (in unlimited growth, the precursor's) of the last cycle, or of most of the last ones where they swing. One usually is after some dose, so a real film may be impure. Growth doesn't count as self-limited where a longer dose of the precursor, or of a co-reactant with Al or Zn, was found to raise the deposit steeply, to several layers. All four functionals put every checked deposition from a halide, a carbonyl or RuO4 too far uphill, by about half of its enthalpy's mean size, so a lack of growth, or etching, may be false even where they agree. This model missed our pass mark against published processes (70% of each outcome right, and temperatures within 50 K, better than guessing their median and 75% in order). So did an earlier version, whose cases guided its changes. It ran at its own doses, on flat faces, and is fitted to no case, but wasn't built blind to any. Growth counted, self-limited or not, at any temperature that the paper tried, unless one foreign solid stayed favoured. The figures are rev-vdW-DF2's. Its new cases are too few for a pass. Of 6 processes that grew the metal, it grew it in 3, but all of those are just old cases with one more dose. In 6 that grew an oxide or a nitride, it grew no metal, but nothing else either. For 7 precursors, its temperatures of decomposition were a mean 219 K from the published ones (42% of the absolute temperature; +162 K with its sign), or 120 K (23%; +40 K) if their carbon can become graphite, against 85 K for guessing their median. Many of the published ones are only upper bounds, and one is disputed. On the old cases, which are no test of the changes, it grew the metal in 19 of the 24 that did (RPBE in 4, and rev-vdW-DF2 in 2 if every adsorbate crowds every other), and wrongly in 3 of the 11 that didn't. It was off by 78 K (16%; +58 K) in 18 lowest reported temperatures of growth, against 47 K for guessing, and by 267 K (50%; +255 K) in 8 of decomposition, or 126 K (24%; +37 K) with graphite, against 86 K. Temperatures outside 50 to 650 °C count as those ends, and without graphite 9 of the 15 precursors didn't decompose below 650 °C. Most of the processes that grew the metal burn the ligands of Ru, Rh or Ir, and none confirms the model's growth from a chloride, or of a silicide or an aluminide. The model also missed our pass mark on published processes for Co, Cu, Ni, Pt, W and four nitrides, with no silicide or aluminide among them. They were listed beforehand, but the model was then changed after runs on closely related cycles, and a few weren't calculated. In rev-vdW-DF2 it grew the metal in 13 of 15 that did (7 if every adsorbate crowds every other, and 4 in RPBE), though two of those were only a Cu precursor's own decomposition. The count stayed at 13 until more of nitrogen's steps were added, which made it 14, but that came after these results had been seen, so the gain is no test. It grew the metal in just 2 of 12 more that had been set aside as poorer tests. It grew a conducting nitride in 2 of 10 that did, and only from 450 °C. Of 28 that gave an oxide, another nitride or nothing, it wrongly grew the conductor in 11 (4 with that crowding), and nothing in 14. With O₂ or O₃ as the only co-reactant, all 12 processes of Co, Cu, Ni and W really gave oxides, but it gave the metal in 7. It was off by a mean 122 K (23% of the absolute temperature; +89 K with its sign) in 11 lowest reported temperatures of growth, most of all on the nitrides, against 79 K for guessing their median. In 11 temperatures of decomposition, many only bounds and none on Cu or Ni, it was off by 264 K (51%; +264 K), or 135 K (26%; +84 K) with graphite, against 66 K. Those figures count as 650 °C the 2 that didn't grow below that, and the 7 that didn't decompose (1 with graphite)."], "members": [{"member": "Mo(110)", "note": "None up to 923 K in RPBE. With shared crowding, none. How much of it would form wasn't calculated. The precursor's carbon has no sink in the model's main runs, so any that stays shuts the face, and limits the growth by assumption. A lack of deposition by the precursor alone, or a window's upper end, is therefore no sign that it's stable. In the other limit, if its carbon can also become graphite with no barrier, which may be too easy, the precursor alone first goes on depositing at 200 °C in rev-vdW-DF2. Near or below the simulated amounts of O*, DFT's layers rebuild the face or react, so their saturation is unsure, and a real face may go on reacting.", "rev-vdW-DF2": 723.0, "r²SCAN+rVV10": 748.0, "optB88-vdW": 723.0}, {"member": "Mo(111)", "note": "None up to 923 K in RPBE. With shared crowding, none. How much of it would form wasn't calculated. At 375 °C rev-vdW-DF2 favours solid MoC after Mo(PhEt)2, by 0.30 eV an atom; and MoO2 after H2O, by 0.63 eV an atom. The model keeps such atoms on top, for another dose to remove, so a real film may be less pure, or that solid. That run has only the shared steps, and may crowd the precursor's own O, N or Si differently, so either result may be false. As the precursor lands, a ligand already lets go of much of its hold on the metal, so its binding includes that, and its first barriers aren't those of the whole molecule. Whether a search finds such a form is partly chance, and can make similar precursors' binding differ by over 2 eV. The precursor's carbon has no sink in the model's main runs, so any that stays shuts the face, and limits the growth by assumption. A lack of deposition by the precursor alone, or a window's upper end, is therefore no sign that it's stable. In the other limit, if its carbon can also become graphite with no barrier, which may be too easy, the precursor alone first goes on depositing at 50 °C in rev-vdW-DF2. Only thresholds tell the two apart, so it may still rise in step with the dose. Near or below the simulated amounts of O*, DFT's layers rebuild the face or react, so their saturation is unsure, and a real face may go on reacting.", "rev-vdW-DF2": 623.0, "r²SCAN+rVV10": 673.0}, {"member": "Mo(321)", "note": "Perhaps lower in RPBE. With shared crowding, none. How much of it would form wasn't calculated. At 375 °C rev-vdW-DF2 favours solid MoC after Mo(PhEt)2, by 0.31 eV an atom; and MoO2 after H2O, by 0.38 eV an atom. The model keeps such atoms on top, for another dose to remove, so a real film may be less pure, or that solid. In the model all sites are alike, and each fragment and top has the best place that was found, so on this face every site can act as the step's edge, and the terraces have no paths of their own. As the precursor lands, a ligand already lets go of much of its hold on the metal, so its binding includes that, and its first barriers aren't those of the whole molecule. Whether a search finds such a form is partly chance, and can make similar precursors' binding differ by over 2 eV. The precursor's carbon has no sink in the model's main runs, so any that stays shuts the face, and limits the growth by assumption. A lack of deposition by the precursor alone, or a window's upper end, is therefore no sign that it's stable. Growth counts as self-limited at 325 to 350 °C in RPBE, though it's unlimited at a lower temperature. Only thresholds tell the two apart, so it may still rise in step with the dose. Near or below the simulated amounts of C* and O*, DFT's layers rebuild the face or react, so their saturation is unsure, and a real face may go on reacting."}]}, {"quantity": "the lowest temperature at which the precursor by itself goes on depositing its metal, or a carbide, nitride, oxide or phosphide of it, in K", "methods_and_checks": ["Our own mean-field simulations of thermal ALD on one face of the film, every 25 °C from 50 to 650 °C, with rate constants from plane-wave DFT: rev-vdW-DF2's structures and vibrations, and each functional's single points. The model has only the film's own surface and buries free carbon only where a quantity says so, so it can miss the decomposition that ends a real window. It assumes that by-products never return, so that an uphill cycle can run, that a dose of Si or B limits itself, and that just one layer of a compound film can react in a cycle, and mixes freely. It also assumes that H and a co-reactant's own species don't crowd the precursor's, though in DFT's layers they do. Many windows rest on that, so a note gives rev-vdW-DF2's value with shared crowding where it differs. Each cycle has its own list of steps, whose choice can change a carbon-bearing precursor's growth hundreds of times, and decide whether there is any. A full layer can jam, since a step's products need their whole size in it, which can give a false lack of growth. Growth can be very sensitive to those sizes: making one residue 7% smaller cut one cycle's a hundredfold, and giving fragments that differ only in H their own sizes, in place of one, moved some onsets by over 200 K, in several functionals alike. Growth counts as the film's where it's near its composition, the precursor doesn't go on depositing with its residues, and no one foreign solid stays favoured, with over one atom a nm² of its foreign elements on the face, through all the doses (in unlimited growth, the precursor's) of the last cycle, or of most of the last ones where they swing. One usually is after some dose, so a real film may be impure. Growth doesn't count as self-limited where a longer dose of the precursor, or of a co-reactant with Al or Zn, was found to raise the deposit steeply, to several layers. All four functionals put every checked deposition from a halide, a carbonyl or RuO4 too far uphill, by about half of its enthalpy's mean size, so a lack of growth, or etching, may be false even where they agree. This model missed our pass mark against published processes (70% of each outcome right, and temperatures within 50 K, better than guessing their median and 75% in order). So did an earlier version, whose cases guided its changes. It ran at its own doses, on flat faces, and is fitted to no case, but wasn't built blind to any. Growth counted, self-limited or not, at any temperature that the paper tried, unless one foreign solid stayed favoured. The figures are rev-vdW-DF2's. Its new cases are too few for a pass. Of 6 processes that grew the metal, it grew it in 3, but all of those are just old cases with one more dose. In 6 that grew an oxide or a nitride, it grew no metal, but nothing else either. For 7 precursors, its temperatures of decomposition were a mean 219 K from the published ones (42% of the absolute temperature; +162 K with its sign), or 120 K (23%; +40 K) if their carbon can become graphite, against 85 K for guessing their median. Many of the published ones are only upper bounds, and one is disputed. On the old cases, which are no test of the changes, it grew the metal in 19 of the 24 that did (RPBE in 4, and rev-vdW-DF2 in 2 if every adsorbate crowds every other), and wrongly in 3 of the 11 that didn't. It was off by 78 K (16%; +58 K) in 18 lowest reported temperatures of growth, against 47 K for guessing, and by 267 K (50%; +255 K) in 8 of decomposition, or 126 K (24%; +37 K) with graphite, against 86 K. Temperatures outside 50 to 650 °C count as those ends, and without graphite 9 of the 15 precursors didn't decompose below 650 °C. Most of the processes that grew the metal burn the ligands of Ru, Rh or Ir, and none confirms the model's growth from a chloride, or of a silicide or an aluminide. The model also missed our pass mark on published processes for Co, Cu, Ni, Pt, W and four nitrides, with no silicide or aluminide among them. They were listed beforehand, but the model was then changed after runs on closely related cycles, and a few weren't calculated. In rev-vdW-DF2 it grew the metal in 13 of 15 that did (7 if every adsorbate crowds every other, and 4 in RPBE), though two of those were only a Cu precursor's own decomposition. The count stayed at 13 until more of nitrogen's steps were added, which made it 14, but that came after these results had been seen, so the gain is no test. It grew the metal in just 2 of 12 more that had been set aside as poorer tests. It grew a conducting nitride in 2 of 10 that did, and only from 450 °C. Of 28 that gave an oxide, another nitride or nothing, it wrongly grew the conductor in 11 (4 with that crowding), and nothing in 14. With O₂ or O₃ as the only co-reactant, all 12 processes of Co, Cu, Ni and W really gave oxides, but it gave the metal in 7. It was off by a mean 122 K (23% of the absolute temperature; +89 K with its sign) in 11 lowest reported temperatures of growth, most of all on the nitrides, against 79 K for guessing their median. In 11 temperatures of decomposition, many only bounds and none on Cu or Ni, it was off by 264 K (51%; +264 K), or 135 K (26%; +84 K) with graphite, against 66 K. Those figures count as 650 °C the 2 that didn't grow below that, and the 7 that didn't decompose (1 with graphite)."], "members": [{"member": "Mo(110)", "note": "No temperature can be given in r²SCAN+rVV10 and RPBE. With shared crowding, 873 K. The precursor's carbon has no sink in the model's main runs, so any that stays shuts the face, and limits the growth by assumption. A lack of deposition by the precursor alone, or a window's upper end, is therefore no sign that it's stable. In the other limit, if its carbon can also become graphite with no barrier, which may be too easy, the precursor alone first goes on depositing at 200 °C in rev-vdW-DF2.", "rev-vdW-DF2": 923.0, "optB88-vdW": 898.0}, {"member": "Mo(111)", "note": "No temperature can be given in RPBE. Perhaps lower in rev-vdW-DF2 and r²SCAN+rVV10. That run has only the shared steps, and may crowd the precursor's own O, N or Si differently, so either result may be false. As the precursor lands, a ligand already lets go of much of its hold on the metal, so its binding includes that, and its first barriers aren't those of the whole molecule. Whether a search finds such a form is partly chance, and can make similar precursors' binding differ by over 2 eV. The precursor's carbon has no sink in the model's main runs, so any that stays shuts the face, and limits the growth by assumption. A lack of deposition by the precursor alone, or a window's upper end, is therefore no sign that it's stable. In the other limit, if its carbon can also become graphite with no barrier, which may be too easy, the precursor alone first goes on depositing at 50 °C in rev-vdW-DF2."}, {"member": "Mo(321)", "note": "No temperature can be given in rev-vdW-DF2 and r²SCAN+rVV10. Perhaps lower in RPBE. In the model all sites are alike, and each fragment and top has the best place that was found, so on this face every site can act as the step's edge, and the terraces have no paths of their own. As the precursor lands, a ligand already lets go of much of its hold on the metal, so its binding includes that, and its first barriers aren't those of the whole molecule. Whether a search finds such a form is partly chance, and can make similar precursors' binding differ by over 2 eV. The precursor's carbon has no sink in the model's main runs, so any that stays shuts the face, and limits the growth by assumption. A lack of deposition by the precursor alone, or a window's upper end, is therefore no sign that it's stable. Near or below the simulated amounts of C*, DFT's layers rebuild the face or react, so their saturation is unsure, and a real face may go on reacting."}]}, {"quantity": "the lowest temperature at which one dose of the precursor by itself leaves a C atom a nm² in broken ligands, in K", "methods_and_checks": ["Our own mean-field simulations of thermal ALD on one face of the film, every 25 °C from 50 to 650 °C, with rate constants from plane-wave DFT: rev-vdW-DF2's structures and vibrations, and each functional's single points. The model has only the film's own surface and buries free carbon only where a quantity says so, so it can miss the decomposition that ends a real window. It assumes that by-products never return, so that an uphill cycle can run, that a dose of Si or B limits itself, and that just one layer of a compound film can react in a cycle, and mixes freely. It also assumes that H and a co-reactant's own species don't crowd the precursor's, though in DFT's layers they do. Many windows rest on that, so a note gives rev-vdW-DF2's value with shared crowding where it differs. Each cycle has its own list of steps, whose choice can change a carbon-bearing precursor's growth hundreds of times, and decide whether there is any. A full layer can jam, since a step's products need their whole size in it, which can give a false lack of growth. Growth can be very sensitive to those sizes: making one residue 7% smaller cut one cycle's a hundredfold, and giving fragments that differ only in H their own sizes, in place of one, moved some onsets by over 200 K, in several functionals alike. Growth counts as the film's where it's near its composition, the precursor doesn't go on depositing with its residues, and no one foreign solid stays favoured, with over one atom a nm² of its foreign elements on the face, through all the doses (in unlimited growth, the precursor's) of the last cycle, or of most of the last ones where they swing. One usually is after some dose, so a real film may be impure. Growth doesn't count as self-limited where a longer dose of the precursor, or of a co-reactant with Al or Zn, was found to raise the deposit steeply, to several layers. All four functionals put every checked deposition from a halide, a carbonyl or RuO4 too far uphill, by about half of its enthalpy's mean size, so a lack of growth, or etching, may be false even where they agree. This model missed our pass mark against published processes (70% of each outcome right, and temperatures within 50 K, better than guessing their median and 75% in order). So did an earlier version, whose cases guided its changes. It ran at its own doses, on flat faces, and is fitted to no case, but wasn't built blind to any. Growth counted, self-limited or not, at any temperature that the paper tried, unless one foreign solid stayed favoured. The figures are rev-vdW-DF2's. Its new cases are too few for a pass. Of 6 processes that grew the metal, it grew it in 3, but all of those are just old cases with one more dose. In 6 that grew an oxide or a nitride, it grew no metal, but nothing else either. For 7 precursors, its temperatures of decomposition were a mean 219 K from the published ones (42% of the absolute temperature; +162 K with its sign), or 120 K (23%; +40 K) if their carbon can become graphite, against 85 K for guessing their median. Many of the published ones are only upper bounds, and one is disputed. On the old cases, which are no test of the changes, it grew the metal in 19 of the 24 that did (RPBE in 4, and rev-vdW-DF2 in 2 if every adsorbate crowds every other), and wrongly in 3 of the 11 that didn't. It was off by 78 K (16%; +58 K) in 18 lowest reported temperatures of growth, against 47 K for guessing, and by 267 K (50%; +255 K) in 8 of decomposition, or 126 K (24%; +37 K) with graphite, against 86 K. Temperatures outside 50 to 650 °C count as those ends, and without graphite 9 of the 15 precursors didn't decompose below 650 °C. Most of the processes that grew the metal burn the ligands of Ru, Rh or Ir, and none confirms the model's growth from a chloride, or of a silicide or an aluminide. The model also missed our pass mark on published processes for Co, Cu, Ni, Pt, W and four nitrides, with no silicide or aluminide among them. They were listed beforehand, but the model was then changed after runs on closely related cycles, and a few weren't calculated. In rev-vdW-DF2 it grew the metal in 13 of 15 that did (7 if every adsorbate crowds every other, and 4 in RPBE), though two of those were only a Cu precursor's own decomposition. The count stayed at 13 until more of nitrogen's steps were added, which made it 14, but that came after these results had been seen, so the gain is no test. It grew the metal in just 2 of 12 more that had been set aside as poorer tests. It grew a conducting nitride in 2 of 10 that did, and only from 450 °C. Of 28 that gave an oxide, another nitride or nothing, it wrongly grew the conductor in 11 (4 with that crowding), and nothing in 14. With O₂ or O₃ as the only co-reactant, all 12 processes of Co, Cu, Ni and W really gave oxides, but it gave the metal in 7. It was off by a mean 122 K (23% of the absolute temperature; +89 K with its sign) in 11 lowest reported temperatures of growth, most of all on the nitrides, against 79 K for guessing their median. In 11 temperatures of decomposition, many only bounds and none on Cu or Ni, it was off by 264 K (51%; +264 K), or 135 K (26%; +84 K) with graphite, against 66 K. Those figures count as 650 °C the 2 that didn't grow below that, and the 7 that didn't decompose (1 with graphite)."], "members": [{"member": "Mo(110)", "note": "None up to 923 K in RPBE. Perhaps lower in rev-vdW-DF2, r²SCAN+rVV10 and optB88-vdW. The precursor's carbon has no sink in the model's main runs, so any that stays shuts the face, and limits the growth by assumption. A lack of deposition by the precursor alone, or a window's upper end, is therefore no sign that it's stable. In the other limit, if its carbon can also become graphite with no barrier, which may be too easy, the precursor alone first goes on depositing at 200 °C in rev-vdW-DF2."}, {"member": "Mo(111)", "note": "None up to 923 K in RPBE. Perhaps lower in rev-vdW-DF2, r²SCAN+rVV10 and optB88-vdW. That run has only the shared steps, and may crowd the precursor's own O, N or Si differently, so either result may be false. As the precursor lands, a ligand already lets go of much of its hold on the metal, so its binding includes that, and its first barriers aren't those of the whole molecule. Whether a search finds such a form is partly chance, and can make similar precursors' binding differ by over 2 eV. The precursor's carbon has no sink in the model's main runs, so any that stays shuts the face, and limits the growth by assumption. A lack of deposition by the precursor alone, or a window's upper end, is therefore no sign that it's stable. In the other limit, if its carbon can also become graphite with no barrier, which may be too easy, the precursor alone first goes on depositing at 50 °C in rev-vdW-DF2."}, {"member": "Mo(321)", "note": "Perhaps lower in RPBE. In the model all sites are alike, and each fragment and top has the best place that was found, so on this face every site can act as the step's edge, and the terraces have no paths of their own. As the precursor lands, a ligand already lets go of much of its hold on the metal, so its binding includes that, and its first barriers aren't those of the whole molecule. Whether a search finds such a form is partly chance, and can make similar precursors' binding differ by over 2 eV. The precursor's carbon has no sink in the model's main runs, so any that stays shuts the face, and limits the growth by assumption. A lack of deposition by the precursor alone, or a window's upper end, is therefore no sign that it's stable. Near or below the simulated amounts of C*, DFT's layers rebuild the face or react, so their saturation is unsure, and a real face may go on reacting."}]}, {"quantity": "the lowest temperature at which the precursor by itself goes on depositing if its carbon can also become graphite with no barrier, in K", "methods_and_checks": ["Our own mean-field simulations of thermal ALD on one face of the film, every 25 °C from 50 to 650 °C, with rate constants from plane-wave DFT: rev-vdW-DF2's structures and vibrations, and each functional's single points. The model has only the film's own surface and buries free carbon only where a quantity says so, so it can miss the decomposition that ends a real window. It assumes that by-products never return, so that an uphill cycle can run, that a dose of Si or B limits itself, and that just one layer of a compound film can react in a cycle, and mixes freely. It also assumes that H and a co-reactant's own species don't crowd the precursor's, though in DFT's layers they do. Many windows rest on that, so a note gives rev-vdW-DF2's value with shared crowding where it differs. Each cycle has its own list of steps, whose choice can change a carbon-bearing precursor's growth hundreds of times, and decide whether there is any. A full layer can jam, since a step's products need their whole size in it, which can give a false lack of growth. Growth can be very sensitive to those sizes: making one residue 7% smaller cut one cycle's a hundredfold, and giving fragments that differ only in H their own sizes, in place of one, moved some onsets by over 200 K, in several functionals alike. Growth counts as the film's where it's near its composition, the precursor doesn't go on depositing with its residues, and no one foreign solid stays favoured, with over one atom a nm² of its foreign elements on the face, through all the doses (in unlimited growth, the precursor's) of the last cycle, or of most of the last ones where they swing. One usually is after some dose, so a real film may be impure. Growth doesn't count as self-limited where a longer dose of the precursor, or of a co-reactant with Al or Zn, was found to raise the deposit steeply, to several layers. All four functionals put every checked deposition from a halide, a carbonyl or RuO4 too far uphill, by about half of its enthalpy's mean size, so a lack of growth, or etching, may be false even where they agree. This model missed our pass mark against published processes (70% of each outcome right, and temperatures within 50 K, better than guessing their median and 75% in order). So did an earlier version, whose cases guided its changes. It ran at its own doses, on flat faces, and is fitted to no case, but wasn't built blind to any. Growth counted, self-limited or not, at any temperature that the paper tried, unless one foreign solid stayed favoured. The figures are rev-vdW-DF2's. Its new cases are too few for a pass. Of 6 processes that grew the metal, it grew it in 3, but all of those are just old cases with one more dose. In 6 that grew an oxide or a nitride, it grew no metal, but nothing else either. For 7 precursors, its temperatures of decomposition were a mean 219 K from the published ones (42% of the absolute temperature; +162 K with its sign), or 120 K (23%; +40 K) if their carbon can become graphite, against 85 K for guessing their median. Many of the published ones are only upper bounds, and one is disputed. On the old cases, which are no test of the changes, it grew the metal in 19 of the 24 that did (RPBE in 4, and rev-vdW-DF2 in 2 if every adsorbate crowds every other), and wrongly in 3 of the 11 that didn't. It was off by 78 K (16%; +58 K) in 18 lowest reported temperatures of growth, against 47 K for guessing, and by 267 K (50%; +255 K) in 8 of decomposition, or 126 K (24%; +37 K) with graphite, against 86 K. Temperatures outside 50 to 650 °C count as those ends, and without graphite 9 of the 15 precursors didn't decompose below 650 °C. Most of the processes that grew the metal burn the ligands of Ru, Rh or Ir, and none confirms the model's growth from a chloride, or of a silicide or an aluminide. The model also missed our pass mark on published processes for Co, Cu, Ni, Pt, W and four nitrides, with no silicide or aluminide among them. They were listed beforehand, but the model was then changed after runs on closely related cycles, and a few weren't calculated. In rev-vdW-DF2 it grew the metal in 13 of 15 that did (7 if every adsorbate crowds every other, and 4 in RPBE), though two of those were only a Cu precursor's own decomposition. The count stayed at 13 until more of nitrogen's steps were added, which made it 14, but that came after these results had been seen, so the gain is no test. It grew the metal in just 2 of 12 more that had been set aside as poorer tests. It grew a conducting nitride in 2 of 10 that did, and only from 450 °C. Of 28 that gave an oxide, another nitride or nothing, it wrongly grew the conductor in 11 (4 with that crowding), and nothing in 14. With O₂ or O₃ as the only co-reactant, all 12 processes of Co, Cu, Ni and W really gave oxides, but it gave the metal in 7. It was off by a mean 122 K (23% of the absolute temperature; +89 K with its sign) in 11 lowest reported temperatures of growth, most of all on the nitrides, against 79 K for guessing their median. In 11 temperatures of decomposition, many only bounds and none on Cu or Ni, it was off by 264 K (51%; +264 K), or 135 K (26%; +84 K) with graphite, against 66 K. Those figures count as 650 °C the 2 that didn't grow below that, and the 7 that didn't decompose (1 with graphite)."], "members": [{"member": "Mo(110)", "note": "No temperature can be given in RPBE. The precursor's carbon has no sink in the model's main runs, so any that stays shuts the face, and limits the growth by assumption. A lack of deposition by the precursor alone, or a window's upper end, is therefore no sign that it's stable. In the other limit, if its carbon can also become graphite with no barrier, which may be too easy, the precursor alone first goes on depositing at 200 °C in rev-vdW-DF2.", "r²SCAN+rVV10": 523.0}, {"member": "Mo(111)", "note": "No temperature can be given in RPBE. Perhaps lower in rev-vdW-DF2 and r²SCAN+rVV10. That run has only the shared steps, and may crowd the precursor's own O, N or Si differently, so either result may be false. As the precursor lands, a ligand already lets go of much of its hold on the metal, so its binding includes that, and its first barriers aren't those of the whole molecule. Whether a search finds such a form is partly chance, and can make similar precursors' binding differ by over 2 eV. The precursor's carbon has no sink in the model's main runs, so any that stays shuts the face, and limits the growth by assumption. A lack of deposition by the precursor alone, or a window's upper end, is therefore no sign that it's stable. In the other limit, if its carbon can also become graphite with no barrier, which may be too easy, the precursor alone first goes on depositing at 50 °C in rev-vdW-DF2."}, {"member": "Mo(321)", "note": "Perhaps lower in RPBE. In the model all sites are alike, and each fragment and top has the best place that was found, so on this face every site can act as the step's edge, and the terraces have no paths of their own. As the precursor lands, a ligand already lets go of much of its hold on the metal, so its binding includes that, and its first barriers aren't those of the whole molecule. Whether a search finds such a form is partly chance, and can make similar precursors' binding differ by over 2 eV. The precursor's carbon has no sink in the model's main runs, so any that stays shuts the face, and limits the growth by assumption. A lack of deposition by the precursor alone, or a window's upper end, is therefore no sign that it's stable. Near or below the simulated amounts of C*, DFT's layers rebuild the face or react, so their saturation is unsure, and a real face may go on reacting."}]}, {"quantity": "the width of the film's window of self-limited growth up to 400 °C, in K (25 for each temperature in it)", "methods_and_checks": ["Our own mean-field simulations of thermal ALD on one face of the film, every 25 °C from 50 to 650 °C, with rate constants from plane-wave DFT: rev-vdW-DF2's structures and vibrations, and each functional's single points. The model has only the film's own surface and buries free carbon only where a quantity says so, so it can miss the decomposition that ends a real window. It assumes that by-products never return, so that an uphill cycle can run, that a dose of Si or B limits itself, and that just one layer of a compound film can react in a cycle, and mixes freely. It also assumes that H and a co-reactant's own species don't crowd the precursor's, though in DFT's layers they do. Many windows rest on that, so a note gives rev-vdW-DF2's value with shared crowding where it differs. Each cycle has its own list of steps, whose choice can change a carbon-bearing precursor's growth hundreds of times, and decide whether there is any. A full layer can jam, since a step's products need their whole size in it, which can give a false lack of growth. Growth can be very sensitive to those sizes: making one residue 7% smaller cut one cycle's a hundredfold, and giving fragments that differ only in H their own sizes, in place of one, moved some onsets by over 200 K, in several functionals alike. Growth counts as the film's where it's near its composition, the precursor doesn't go on depositing with its residues, and no one foreign solid stays favoured, with over one atom a nm² of its foreign elements on the face, through all the doses (in unlimited growth, the precursor's) of the last cycle, or of most of the last ones where they swing. One usually is after some dose, so a real film may be impure. Growth doesn't count as self-limited where a longer dose of the precursor, or of a co-reactant with Al or Zn, was found to raise the deposit steeply, to several layers. All four functionals put every checked deposition from a halide, a carbonyl or RuO4 too far uphill, by about half of its enthalpy's mean size, so a lack of growth, or etching, may be false even where they agree. This model missed our pass mark against published processes (70% of each outcome right, and temperatures within 50 K, better than guessing their median and 75% in order). So did an earlier version, whose cases guided its changes. It ran at its own doses, on flat faces, and is fitted to no case, but wasn't built blind to any. Growth counted, self-limited or not, at any temperature that the paper tried, unless one foreign solid stayed favoured. The figures are rev-vdW-DF2's. Its new cases are too few for a pass. Of 6 processes that grew the metal, it grew it in 3, but all of those are just old cases with one more dose. In 6 that grew an oxide or a nitride, it grew no metal, but nothing else either. For 7 precursors, its temperatures of decomposition were a mean 219 K from the published ones (42% of the absolute temperature; +162 K with its sign), or 120 K (23%; +40 K) if their carbon can become graphite, against 85 K for guessing their median. Many of the published ones are only upper bounds, and one is disputed. On the old cases, which are no test of the changes, it grew the metal in 19 of the 24 that did (RPBE in 4, and rev-vdW-DF2 in 2 if every adsorbate crowds every other), and wrongly in 3 of the 11 that didn't. It was off by 78 K (16%; +58 K) in 18 lowest reported temperatures of growth, against 47 K for guessing, and by 267 K (50%; +255 K) in 8 of decomposition, or 126 K (24%; +37 K) with graphite, against 86 K. Temperatures outside 50 to 650 °C count as those ends, and without graphite 9 of the 15 precursors didn't decompose below 650 °C. Most of the processes that grew the metal burn the ligands of Ru, Rh or Ir, and none confirms the model's growth from a chloride, or of a silicide or an aluminide. The model also missed our pass mark on published processes for Co, Cu, Ni, Pt, W and four nitrides, with no silicide or aluminide among them. They were listed beforehand, but the model was then changed after runs on closely related cycles, and a few weren't calculated. In rev-vdW-DF2 it grew the metal in 13 of 15 that did (7 if every adsorbate crowds every other, and 4 in RPBE), though two of those were only a Cu precursor's own decomposition. The count stayed at 13 until more of nitrogen's steps were added, which made it 14, but that came after these results had been seen, so the gain is no test. It grew the metal in just 2 of 12 more that had been set aside as poorer tests. It grew a conducting nitride in 2 of 10 that did, and only from 450 °C. Of 28 that gave an oxide, another nitride or nothing, it wrongly grew the conductor in 11 (4 with that crowding), and nothing in 14. With O₂ or O₃ as the only co-reactant, all 12 processes of Co, Cu, Ni and W really gave oxides, but it gave the metal in 7. It was off by a mean 122 K (23% of the absolute temperature; +89 K with its sign) in 11 lowest reported temperatures of growth, most of all on the nitrides, against 79 K for guessing their median. In 11 temperatures of decomposition, many only bounds and none on Cu or Ni, it was off by 264 K (51%; +264 K), or 135 K (26%; +84 K) with graphite, against 66 K. Those figures count as 650 °C the 2 that didn't grow below that, and the 7 that didn't decompose (1 with graphite)."], "members": [{"member": "Mo(110)", "note": "The precursor's carbon has no sink in the model's main runs, so any that stays shuts the face, and limits the growth by assumption. A lack of deposition by the precursor alone, or a window's upper end, is therefore no sign that it's stable. In the other limit, if its carbon can also become graphite with no barrier, which may be too easy, the precursor alone first goes on depositing at 200 °C in rev-vdW-DF2. Near or below the simulated amounts of O*, DFT's layers rebuild the face or react, so their saturation is unsure, and a real face may go on reacting.", "rev-vdW-DF2": 0.0, "r²SCAN+rVV10": 0.0, "optB88-vdW": 0.0, "RPBE": 0.0}, {"member": "Mo(111)", "note": "With shared crowding, 0 K. The precursor's own deposition leaves 0 K of rev-vdW-DF2's window if its carbon can also become graphite with no barrier. At 375 °C rev-vdW-DF2 favours solid MoC after Mo(PhEt)2, by 0.30 eV an atom; and MoO2 after H2O, by 0.63 eV an atom. The model keeps such atoms on top, for another dose to remove, so a real film may be less pure, or that solid. That run has only the shared steps, and may crowd the precursor's own O, N or Si differently, so either result may be false. As the precursor lands, a ligand already lets go of much of its hold on the metal, so its binding includes that, and its first barriers aren't those of the whole molecule. Whether a search finds such a form is partly chance, and can make similar precursors' binding differ by over 2 eV. The precursor's carbon has no sink in the model's main runs, so any that stays shuts the face, and limits the growth by assumption. A lack of deposition by the precursor alone, or a window's upper end, is therefore no sign that it's stable. In the other limit, if its carbon can also become graphite with no barrier, which may be too easy, the precursor alone first goes on depositing at 50 °C in rev-vdW-DF2. Only thresholds tell the two apart, so it may still rise in step with the dose. Near or below the simulated amounts of O*, DFT's layers rebuild the face or react, so their saturation is unsure, and a real face may go on reacting.", "r²SCAN+rVV10": 25.0, "RPBE": 0.0}, {"member": "Mo(321)", "note": "With shared crowding, 0 K. The precursor's own deposition leaves 0 K of rev-vdW-DF2's window if its carbon can also become graphite with no barrier. At 375 °C rev-vdW-DF2 favours solid MoC after Mo(PhEt)2, by 0.31 eV an atom; and MoO2 after H2O, by 0.38 eV an atom. The model keeps such atoms on top, for another dose to remove, so a real film may be less pure, or that solid. In the model all sites are alike, and each fragment and top has the best place that was found, so on this face every site can act as the step's edge, and the terraces have no paths of their own. As the precursor lands, a ligand already lets go of much of its hold on the metal, so its binding includes that, and its first barriers aren't those of the whole molecule. Whether a search finds such a form is partly chance, and can make similar precursors' binding differ by over 2 eV. The precursor's carbon has no sink in the model's main runs, so any that stays shuts the face, and limits the growth by assumption. A lack of deposition by the precursor alone, or a window's upper end, is therefore no sign that it's stable. Growth counts as self-limited at 325 to 350 °C in RPBE, though it's unlimited at a lower temperature. Only thresholds tell the two apart, so it may still rise in step with the dose. Near or below the simulated amounts of C* and O*, DFT's layers rebuild the face or react, so their saturation is unsure, and a real face may go on reacting.", "optB88-vdW": 25.0, "RPBE": 0.0}]}]}